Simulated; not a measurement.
{"reaction": "NiCl2 + CH3C(O)OH → Ni(CH3C(O)O)Cl + HCl", "what": "Protolysis in the gas: the CH3C(O)O of CH3C(O)OH takes the place of Cl on Ni, and that leaves with its H.", "abbreviations": {"CH3C(O)O": "acetate"}, "about": "One reaction of two uncharged molecules in the gas. The first is a precursor for atomic layer or chemical vapour deposition, a fragment of one or the product of its earlier exchanges, and the other a co-reactant, etchant, by-product or radical that it may meet. Such reactions run where doses overlap, and are only analogues of those on a surface. The reaction was listed by rule, so the same pair may react faster in another way, and its molecules may never have been made. Each is taken as a monomer, though some, such as BH3 and many of Al's, dimerise. Formulas show which atoms are joined, and no multiple bonds.", "method": {"program": "PySCF 2.15.1, in Gaussian basis sets with density fitting. Elements beyond Kr have scalar-relativistic core potentials, and lighter ones no relativity.", "search": "The learned potential OrbMol-v2 searched each molecule's shapes, conformers and spins. It sought the path from random guesses with the bonds half made, and by drawing the free molecules together, and followed each saddle down on both sides. Isomers of one complex are taken to interconvert freely.", "structures": "The lowest few forms of each molecule and the lowest path's saddles were relaxed in ωB97X-D3(BJ), in def2-TZVP with def2-SVP on C and H. So were that path's intermediates, and the reactants' complex and the deepest one where the potential binds them by over 34 kJ/mol, in one whole spin. That functional also gave the harmonic vibrations (by finite differences), the dipoles, the Mayer bond orders and the Hirshfeld charges, whose free atoms are spherical, spin-restricted Hartree–Fock ones.", "energies": "Single points on those structures in def2-TZVPD, with no counterpoise correction. ωB97M-V is the main method, and each molecule has the spin that is lowest in it. Open shells are unrestricted, and so is a singlet saddle, pair's complex or molecule with a partly filled d shell, where ωB97X-D3(BJ) finds that lower. Those states were tested for stability only in that functional, from which the others start. The d⁰ molecules of Cr, Ru and Os were tested too, unless a doubt says otherwise, but are taken as open shells only where all four functionals prefer that by 8 kJ/mol or more, since exact exchange favours it. Other singlet molecules are restricted and untested. r²SCAN has no exact exchange, and usually puts barriers too low. Spin–orbit coupling is left out, but for the levels of free O, OH and halogen atoms, which are from separate first-order PBE0 runs in our DFT code.", "CCSD(T)": "On restricted Hartree–Fock orbitals with a frozen core, in def2-TZVPP, plus MP2's change on going to def2-QZVPP. It isn't extrapolated to a complete basis. Transition metals' outer s and p shells, and the d shells of Ga to Br and In to I, are correlated in these valence bases with no counterpoise correction, which overbinds their saddles and complexes (by up to 26 kJ/mol, or 39%, in a few tests in MP2).", "thermal_terms": "Ideal gases at 1 bar, of rigid rotors with unscaled harmonic vibrations, each in one conformer. The entropy of modes under about 100 cm⁻¹ is damped by Grimme's formula. All the methods share these terms.", "rates": "Transition-state theory from the free reactants over each saddle, with Eckart's tunnelling. That is in series with their meeting, as hard spheres 5 Å across, and with the products' parting, by detailed balance with such a meeting (or for a single product, with its falling apart at kT/h). They're forward rates, in the limit of high pressure, with any complex in a steady state. An error of 10 kJ/mol changes one eightfold at 300 °C. The shared entropies' error can be tenfold too, and isn't in the spread."}, "known_errors": ["Against measurements on small molecules, ωB97M-V missed three of our five marks. Its reaction enthalpies are off by 7 kJ/mol on average (8%) in 27 cases with no transition metal, which passed, and by 20 (24%) in 14 with one, which missed. Its 16 rates of abstraction are off threefold on average, which passed. Its 12 other rates are off twentyfold, and their changes between like cases by 106%, which missed. The worst are its only two of transition metals: Ti(NMe2)4 with NH3 is ten million times too slow, for no known reason, and Fe(CO)4 with H2, which changes spin, 20,000 times too fast. Its 20 activation energies are off by 7 kJ/mol (42%), which missed. In that order CCSD(T), which lacks that Ti case, is off by 6%, 16%, elevenfold, eightfold and 21%. Four more cases have no calculated rate. Nearly all the rates are of silanes and germanes, and none is of Mo, W, Ru, Rh or Ir, nor of an exchange between centres, a silylation, an addition to an oxo or a transfer of O.", "In 47 random cases with a rate, most of them small, a separate search from other random starts gave one over ten times higher in 1 (2%), by 300,000 times, and over ten times lower in 2.", "DFT refines only the potential's lowest saddle for a stage, unless that fails. "], "molecules": {"NiCl2": {"spin": "triplet", "reacting_bonds": ["Ni–Cl 2.07 Å, order 1.15"], "charges_e": ["Ni +0.41"], "dipole_D": 0.01, "symmetry_number": 2}, "CH3C(O)OH": {"spin": "singlet", "reacting_bonds": ["H–O 0.97 Å, order 0.95"], "dipole_D": 1.77, "symmetry_number": 1}, "Ni(CH3C(O)O)Cl": {"spin": "triplet", "other_spins_over_it_kJ_mol": {"singlet, as one determinant that mixes spins (⟨S²⟩ is 0.78 in ωB97M-V), so the pure spin's gap can be twice this": {"ωB97M-V": 42.6, "PW6B95-D3(BJ)": 34.7, "PBE0-D3(BJ)": 40.0, "r²SCAN-D4": 39.8}}, "reacting_bonds": ["Ni–O 1.98 Å, order 0.54; summed over that group's 2 donor atoms, 1.08"], "charges_e": ["Ni +0.46"], "dipole_D": 3.99, "symmetry_number": 1}, "HCl": {"spin": "singlet", "reacting_bonds": ["H–Cl 1.28 Å, order 0.99"], "dipole_D": 1.26, "symmetry_number": 1}}, "reaction_enthalpy_at_298_K_kJ_mol": {"ωB97M-V": -7.0, "PW6B95-D3(BJ)": -3.8, "PBE0-D3(BJ)": -0.8, "r²SCAN-D4": -2.5, "range": "6.2 kJ/mol, of values near zero", "signs": "too near zero to tell"}, "of_which_zero_point_kJ_mol": -13.1, "reaction_entropy_at_298_K_J_mol_K": -1.4, "ωB97M-V_reaction_free_energy_at_1_bar_kJ_mol": {"100 °C": -6.3, "200 °C": -6.0, "300 °C": -5.7, "400 °C": -5.5}, "paths": [{"whole_spin": "triplet", "tries": 192, "path": "The lowest found. A lower one may exist.", "stages": [{"saddle_between": "the reactants' complex and the products' complex, by descents in DFT", "imaginary_mode_cm-1": "662i", "enthalpy_over_the_free_reactants_at_298_K_kJ_mol": {"ωB97M-V": -35.9, "PW6B95-D3(BJ)": -33.1, "PBE0-D3(BJ)": -38.7, "r²SCAN-D4": -47.6, "CCSD(T)": -42.5, "range": "14.5 kJ/mol, 37% of their mean size", "signs": "agree"}, "of_which_zero_point_kJ_mol": -12.3, "entropy_at_298_K_J_mol_K": -149.1, "parting": ["Ni–Cl 2.36 Å, order 0.50", "H–O 1.35 Å, order 0.27"], "forming": ["Ni–O 2.01 Å, order 0.47; summed over that group's 2 donor atoms, 0.76", "H–Cl 1.45 Å, order 0.64"], "charge_on_the_first_reactants_atoms_e": -0.01, "spin_on_them": 1.89, "structure_Å": "Ni 0.00 0.00 0.00; Cl 0.90 1.84 0.50; Cl -1.78 -0.94 1.23; C -0.36 -3.01 -2.53; H -0.61 -2.62 -3.52; H -1.12 -3.73 -2.20; H 0.60 -3.55 -2.57; C -0.27 -1.91 -1.53; O -0.52 -0.72 -1.80; O 0.09 -2.19 -0.30; H -0.92 -1.88 0.54"}], "lowest_complexes_found": [{"what": "the reactants' complex", "enthalpy_over_the_free_reactants_at_298_K_kJ_mol": {"ωB97M-V": -109.8, "PW6B95-D3(BJ)": -103.5, "PBE0-D3(BJ)": -110.5, "r²SCAN-D4": -110.0, "range": "7.0 kJ/mol, 6% of their mean size", "signs": "agree"}, "entropy_at_298_K_J_mol_K": -135.0, "parting": ["Ni–Cl 2.18 Å, order 0.83", "H–O 1.00 Å, order 0.86"], "forming": ["Ni–O 1.99 Å, order 0.40", "H–Cl 2.03 Å, order 0.18"], "charge_on_the_first_reactants_atoms_e": -0.17, "spin_on_them": 1.94}]}], "rates": {"°C": [100, 200, 300, 400], "log10_rate_constant_cm3_per_molecule_and_s": {"ωB97M-V": [-9.7, -10.2, -10.7, -11.0], "PW6B95-D3(BJ)": [-9.9, -10.5, -10.9, -11.2], "PBE0-D3(BJ)": [-9.8, -10.1, -10.5, -10.8], "r²SCAN-D4": [-9.6, -9.7, -9.9, -10.2], "range": [0.3, 0.8, 1.0, 1.0]}, "ωB97M-V_log10_chance_per_collision": [-0.2, -0.8, -1.3, -1.7], "ωB97M-V_limited_at_300_°C_by": "a saddle", "ωB97M-V_tunnelling_factor_at_the_highest_saddle": [1.0, 1.0, 1.0, 1.0]}, "doubts": ["Some of these results are doubtful; see the notes after them."], "notes_on_the_results": {"doubts": ["Its highest saddle lies below the free reactants in electronic energy, where transition-state theory overstates the rate. No barrier was sought on the way into the complex before it."]}, "run_times": ["search over shapes, conformers and spins, with the learned potential OrbMol-v2, 4 runs (2 to 9 atoms): 10 to 54 s each on 4 vCPUs (AMD EPYC, Intel Xeon).", "ωB97X-D3(BJ) relaxations and vibrations, and single points in four functionals, in PySCF (3 atoms): 596 s on 16 vCPUs (AMD EPYC).", "ωB97X-D3(BJ) relaxations and vibrations, and single points in four functionals, in PySCF, 2 runs (2 to 8 atoms): 8 to 142 s each on 4 vCPUs (AMD EPYC).", "ωB97X-D3(BJ) relaxations and vibrations, and single points in four functionals, in PySCF (9 atoms): 2,845 s on 8 vCPUs (AMD EPYC).", "search for a reaction's path, with the learned potential OrbMol-v2, 2 runs (11 atoms): 157 to 217 s each on 16 vCPUs (Intel Xeon).", "ωB97X-D3(BJ) saddle search and vibrations, and single points in four functionals, in PySCF (11 atoms): 3,289 s on 8 vCPUs (Intel Xeon).", "ωB97X-D3(BJ) relaxation of a complex, its vibrations, and single points in four functionals, in PySCF (11 atoms): 2,775 s on 8 vCPUs (Intel Xeon).", "CCSD(T) in a triple-zeta basis, and MP2 in that and a quadruple-zeta one, in PySCF (11 atoms): 10,313 s on 32 vCPUs (AMD EPYC).", "CCSD(T) in a triple-zeta basis, and MP2 in that and a quadruple-zeta one, in PySCF, 2 runs (3 to 8 atoms): 94 to 410 s each on 8 vCPUs (AMD EPYC).", "CCSD(T) in a triple-zeta basis, and MP2 in that and a quadruple-zeta one, in PySCF (9 atoms): 5,108 s on 16 vCPUs (AMD EPYC).", "CCSD(T) in a triple-zeta basis, and MP2 in that and a quadruple-zeta one, in PySCF (2 atoms): 4 s on 4 vCPUs (AMD EPYC)."]}